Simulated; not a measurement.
{"formula": "LaAuSi2", "space_group": "Cmcm", "property": "Bader charges", "method": {"name": "r²SCAN, with Bader's analysis of the density", "program": "our DFT code", "known_error": "In our tests on over 100 crystals, our DFT code's and VASP's mean charges of an element differed by 0.01 e in the median, and by about 0.3 e at most, in perchlorates, where our DFT code's match a calculation with all the electrons."}, "notes": ["Sites are numbered by element in the order of the structure's list, and are given only where an element's atoms differ by 0.05 e or more.", "A Bader charge is not an oxidation state: in a salt it's usually smaller, and in an alloy it also counts how the atoms share the space.", "Our own script averages the atoms' charges, and gives any maximum of the density on a bond between two like atoms of a non-metal or metalloid to those atoms.", "Electrons between the atoms, as in an electride, count as an atom's unless the density has a maximum there.", "The values leave out spin–orbit coupling."], "values": {"mean_charges_e": {"La": 1.5, "Au": -0.85, "Si": -0.33}, "charges_of_unlike_sites_e": {"Si1": 0.12, "Si2": -0.77}, "mean_basin_volumes_Å3": {"La": 21.9, "Au": 21.9, "Si": 19.0}}, "structure": {"cell": {"a": 4.4, "b": 17.185, "c": 4.32}, "sites": [["La", "4c", 0, 0.0998, 0.25], ["Au", "4c", 0, 0.7547, 0.25], ["Si", "4c", 0, 0.3295, 0.25], ["Si", "4c", 0, 0.4667, 0.25]], "relaxed_in": "r²SCAN", "starting_structure": "a guess, made by putting other elements into another crystal's structure, and relaxing or resizing it with learned potentials"}, "ground_state": {"method": "r²SCAN", "program": "our DFT code", "energy_above_hull_meV_per_atom": 45, "magnetic_order": "none"}, "run_times": {"this_property": ["Our DFT code, r²SCAN single point with Bader charges (8 atoms, 512 k-points): 25 s on 4 vCPUs (AMD EPYC)."]}}